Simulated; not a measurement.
{"formula": "BaPd2Si2", "space_group": "C2/c", "property": "Bader charges", "method": {"name": "r²SCAN, with Bader's analysis of the density", "program": "our DFT code", "known_error": "In our tests on over 100 crystals, our DFT code's and VASP's mean charges of an element differed by 0.01 e in the median, and by about 0.3 e at most, in perchlorates, where our DFT code's match a calculation with all the electrons."}, "notes": ["A Bader charge is not an oxidation state: in a salt it's usually smaller, and in an alloy it also counts how the atoms share the space.", "Our own script averages the atoms' charges, and gives any maximum of the density on a bond between two like atoms of a non-metal or metalloid to those atoms.", "Electrons between the atoms, as in an electride, count as an atom's unless the density has a maximum there."], "structure": {"cell": {"a": 10.726, "b": 6.855, "c": 7.827, "beta": 131.24}, "sites": [["Ba", "4e", 0, 0.1213, 0.25], ["Pd", "8f", 0.1195, 0.4057, 0.7056], ["Si", "8f", 0.1748, 0.3339, 0.0562]], "relaxed_in": "r²SCAN", "starting_structure": "a guess, made by putting other elements into another crystal's structure, and relaxing or resizing it with learned potentials"}, "values": {"mean_charges_e": {"Ba": 1.32, "Pd": -0.97, "Si": 0.31}, "mean_basin_volumes_Å3": {"Ba": 27.2, "Pd": 23.3, "Si": 17.2}}, "ground_state": {"method": "r²SCAN", "program": "our DFT code", "energy_above_hull_meV_per_atom": 0, "magnetic_order": "none"}, "run_times": {"this_property": ["Our DFT code, r²SCAN single point with Bader charges (10 atoms, 420 k-points): 13 s on 16 vCPUs (AMD EPYC)."]}}